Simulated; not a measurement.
{"formula": "NaPm(SO4)2", "space_group": "P2_1/m", "property": "effective masses", "method": {"name": "r²SCAN without spin–orbit coupling or phonons, as the bare bands' conductivity masses, averaged over each edge's carriers at 300 K", "program": "Our DFT code and BoltzTraP2 26.3.1"}, "notes": ["A carrier's mass is the harmonic mean over directions.", "The distance to the next band is the least at one k-point, among the states within 0.1 eV of the edge.", "Real 4f levels, which are left out, can lie within the gap, and then take the place of a band edge.", "Values are capped at 50 mₑ. A heavier mass is only rough, and the interpolation's noise can make it far too light.", "Coordinates of k are in the reciprocal axes of the conventional cell.", "The remaining notes are on the crystal's structure and ground state.", "Pm is calculated as trivalent, with its 4f electrons held in the core, so their moment and levels are left out. Its PAW file is pslibrary's, regenerated with an added f projector that was set by agreement with VASP.", "The gap in r²SCAN is usually too narrow, but the 4f levels that are left out, above all Pr's and Tb's, can really lie inside a wide gap, and make the real one narrower still."], "caution": "Some of these results are doubtful; see the notes after them.", "values": {"electron_mass_mₑ": 2.7, "electron_masses_by_direction_mₑ": {"along b": 1.1, "at 2° from a": 6.1, "at 2° from the normal to the ab plane": "over 50"}, "electron_density_of_states_mass_mₑ": 6.9, "effective_density_of_conduction_states_at_300_K_per_cm3": 4.6e+20, "conduction_bottom_at": "near k = (0.01, 0.46, 0.49)", "distance_to_the_next_conduction_band_eV": 0.0, "hole_mass_mₑ": 6.1, "hole_masses_by_direction_mₑ": {"at 2° from a": 2.3, "at 2° from the normal to the ab plane": 23, "along b": "over 50"}, "hole_density_of_states_mass_mₑ": 9.6, "effective_density_of_valence_states_at_300_K_per_cm3": 7.4e+20, "valence_top_at": "zone-boundary point k = (0.5, 0, 0)", "distance_to_the_next_valence_band_eV": 0.0}, "structure": {"cell": {"a": 4.744, "b": 7.038, "c": 9.549, "beta": 97.03}, "sites": [["Na", "2e", 0.1482, 0.25, 0.3425], ["Pm", "2e", 0.1562, 0.25, 0.8163], ["S", "2e", 0.6451, 0.25, 0.0727], ["S", "2e", 0.6695, 0.25, 0.5784], ["O", "2e", 0.3342, 0.25, 0.0731], ["O", "2e", 0.3674, 0.25, 0.6057], ["O", "2e", 0.6819, 0.25, 0.4275], ["O", "2e", 0.6934, 0.25, 0.9199], ["O", "4f", 0.1832, 0.5825, 0.3495], ["O", "4f", 0.2232, 0.5808, 0.857]], "relaxed_in": "r²SCAN", "starting_structure": "a guess, made by putting other elements into another crystal's structure, and relaxing or resizing it with learned potentials"}, "ground_state": {"method": "r²SCAN", "program": "our DFT code", "energy_above_hull_meV_per_atom": 8, "magnetic_order_without_4f_moments": "none"}, "notes_on_the_results": {"notes": ["Electrons, whose edge lies at a point near k = (0.01, 0.46, 0.49): 1.07 mₑ along b, 6.07 at 2° from a and 80 at 2° from the normal to the ab plane, with a harmonic mean of 2.70. Their density-of-states mass, with all bands and valleys, is 6.94 mₑ. At the edge's own wavevector, the next band lies 0.02 eV higher. Among the states within 0.1 eV of the edge, that vertical distance falls to zero.", "Holes, whose edge lies at the zone-boundary point k = (0.5, 0, 0): 2.27 mₑ at 2° from a, 22.9 at 2° from the normal to the ab plane and 96 along b, with a harmonic mean of 6.07. Their density-of-states mass, with all bands and valleys, is 9.56 mₑ. At the edge's own wavevector, the next band lies 0.04 eV lower. Among the states within 0.1 eV of the edge, that vertical distance falls to zero.", "The remaining notes are on the crystal's structure and ground state.", "The crystal lies 8 meV per atom above another structure of this formula, one built by analogy with a form of NaNdS₂O₈, in space group P-1."], "on_the_method": {"known_error": "We have no test on bands as narrow as its holes', whose masses depend strongly on the functional, and whose real carriers often hop as small polarons."}}, "run_times": {"this_property": ["Our DFT code, r²SCAN single point with band energies, 6 runs (24 atoms, 30 k-points): from 9 s (bands at 63 k-points) to 26 s (bands at 320 k-points) on 16 vCPUs (Intel Xeon), summing to 1.9 min.", "Our DFT code, r²SCAN single point with band energies (24 atoms, 30 k-points, bands at 1 k-point): 10 s on 4 vCPUs (Intel Xeon).", "BoltzTraP2, band interpolation and Boltzmann transport (24 atoms, 8 bands, 612 irreducible k-points): 25 s on 4 vCPUs (AMD EPYC).", "Together these used 32 vCPU-minutes."]}}